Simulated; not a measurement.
{"series": "Pd clusters on bare α-Al₂O₃(0001)", "what_changes": "the number of atoms", "about": "These values are gathered from the members' own records, and the series may have further members that aren't given here. A pair of members is compared in the methods that have both. The methods disagree on it if two put it in opposite orders, each by more than any stated margin, and it's otherwise too close to tell if one is within that margin. Signs are counted likewise. A percentage is null where the mean size is within the margin. Agreement between methods doesn't show that they're right.", "quantities": [{"quantity": "binding of the last atom, against a lone adatom, in eV", "methods_and_checks": ["Slab DFT in our DFT code, on the lowest flat and heaped clusters that a search with learned potentials and DFT found. Each semilocal method relaxed those, and any hybrid's or VASP's values are single points. A positive binding is a gain. One that breaks or much stretches a bond of the slab counts as reacted, and is used only where no other was found, or where most clusters react. A cluster is heaped if an atom sits on top of others, or stands over 1.2 Å above one and clearly further from the slab, so an upright one counts. Any other is called flat, and can be tilted, puckered or even three-dimensional. Either may be a saddle. This method missed our own marks against measurements. In r²SCAN+rVV10, dimers' binding on metals had a median error of 47% (0.09 eV; always guessing the measured median gives 34%), too strong in 6 of 14, with the right sign in 10 of 11 changes over 0.1 eV. Lone atoms' binding, nearly all on metals, had a median error of 26% (0.53 eV; always guessing the measured median gives 15%), too strong in 21 of 26, with the right sign in 48 of 62 changes over 0.1 eV. Whether the flat cluster of six is the lower gave the observed wetting in 50 of 59 pairs, and wrongly said 'wets' in 9 and 'does not wet' in 0, while guessing that metals alone are wetted gets 50. No nitride, silica or passivated face was among these. The search can miss a form's lowest cluster, and the slab, its mesh or a sheet's cell can be too small. A search of twice the effort from another seed, on 25 random pairs whose surface mostly stays intact, ended over 0.1 eV lower for 8 of 129 structures and as much higher for 1 (by at most 1.2 eV, or 11% of that one's binding against free atoms). It found 6 forms that the first hadn't, and missed 3. With a denser mesh (and a metal one layer thicker) or a wider sheet, the binding per atom of 12 clusters of four against free atoms moved by at most 0.09 eV (2%). Heaped less flat moved by at most 0.11 eV (10% of its mean size), but for one case whose new search missed the lowest heap, by 2.0 eV."], "members": [{"member": "2 atoms", "note": "Its flat form's atoms differ in height by 1.2 Å, so that form isn't a level layer. Its own record lists doubts.", "r²SCAN+rVV10": 0.7, "PBEsol": 0.85, "rev-vdW-DF2": 0.69, "HSE06+D3(BJ)": 0.39}, {"member": "3 atoms", "note": "Its flat form's atoms differ in height by 1.3 Å, so that form isn't a level layer. Its own record lists doubts.", "r²SCAN+rVV10": 1.37, "PBEsol": 1.34, "rev-vdW-DF2": 1.11}, {"member": "4 atoms", "note": "Its flat form's atoms differ in height by 1.4 Å, so that form isn't a level layer. Its own record lists doubts.", "r²SCAN+rVV10": 1.74, "PBEsol": 2.12, "rev-vdW-DF2": 1.84}, {"member": "5 atoms", "note": "Its flat form's atoms differ in height by 1.3 Å, so that form isn't a level layer. Its own record lists doubts.", "r²SCAN+rVV10": 1.27, "PBEsol": 1.21, "rev-vdW-DF2": 1.03}, {"member": "6 atoms", "note": "Its flat form's atoms differ in height by 1.2 Å, so that form isn't a level layer. Its own record lists doubts.", "r²SCAN+rVV10": 1.55, "PBEsol": 1.76, "rev-vdW-DF2": 1.49}], "agreement": {"margin": 0.05, "all methods": {"on_each_member's_sign": {"agree": 5, "disagree": 0}, "on_each_pair's_order": {"agree": 10, "disagree": 0}}, "PBEsol against r²SCAN+rVV10": {"on_each_member's_sign": {"agree": 5, "disagree": 0}, "on_each_pair's_order": {"agree": 10, "disagree": 0}, "mean_difference": 0.13, "mean_absolute_difference_as_percent_of_the_mean_size": 12.5, "mean_absolute_difference_in_changes_between_members_as_percent_of_their_mean_size": 47.5}, "rev-vdW-DF2 against r²SCAN+rVV10": {"on_each_member's_sign": {"agree": 5, "disagree": 0}, "on_each_pair's_order": {"agree": 10, "disagree": 0}, "mean_difference": -0.094, "mean_absolute_difference_as_percent_of_the_mean_size": 10.1, "mean_absolute_difference_in_changes_between_members_as_percent_of_their_mean_size": 40.3}}}, {"quantity": "energy per atom over the bulk metal, in eV", "methods_and_checks": ["Slab DFT in our DFT code, on the lowest flat and heaped clusters that a search with learned potentials and DFT found. Each semilocal method relaxed those, and any hybrid's or VASP's values are single points. A positive binding is a gain. One that breaks or much stretches a bond of the slab counts as reacted, and is used only where no other was found, or where most clusters react. A cluster is heaped if an atom sits on top of others, or stands over 1.2 Å above one and clearly further from the slab, so an upright one counts. Any other is called flat, and can be tilted, puckered or even three-dimensional. Either may be a saddle. This method missed our own marks against measurements. In r²SCAN+rVV10, dimers' binding on metals had a median error of 47% (0.09 eV; always guessing the measured median gives 34%), too strong in 6 of 14, with the right sign in 10 of 11 changes over 0.1 eV. Lone atoms' binding, nearly all on metals, had a median error of 26% (0.53 eV; always guessing the measured median gives 15%), too strong in 21 of 26, with the right sign in 48 of 62 changes over 0.1 eV. Whether the flat cluster of six is the lower gave the observed wetting in 50 of 59 pairs, and wrongly said 'wets' in 9 and 'does not wet' in 0, while guessing that metals alone are wetted gets 50. No nitride, silica or passivated face was among these. The search can miss a form's lowest cluster, and the slab, its mesh or a sheet's cell can be too small. A search of twice the effort from another seed, on 25 random pairs whose surface mostly stays intact, ended over 0.1 eV lower for 8 of 129 structures and as much higher for 1 (by at most 1.2 eV, or 11% of that one's binding against free atoms). It found 6 forms that the first hadn't, and missed 3. With a denser mesh (and a metal one layer thicker) or a wider sheet, the binding per atom of 12 clusters of four against free atoms moved by at most 0.09 eV (2%). Heaped less flat moved by at most 0.11 eV (10% of its mean size), but for one case whose new search missed the lowest heap, by 2.0 eV."], "members": [{"member": "2 atoms", "note": "Its flat form's atoms differ in height by 1.2 Å, so that form isn't a level layer. Its own record lists doubts.", "r²SCAN+rVV10": 2.25, "PBEsol": 2.32, "rev-vdW-DF2": 2.07}, {"member": "3 atoms", "note": "Its flat form's atoms differ in height by 1.3 Å, so that form isn't a level layer. Its own record lists doubts.", "r²SCAN+rVV10": 1.91, "PBEsol": 2.01, "rev-vdW-DF2": 1.81}, {"member": "4 atoms", "note": "Its flat form's atoms differ in height by 1.4 Å, so that form isn't a level layer. Its own record lists doubts.", "r²SCAN+rVV10": 1.65, "PBEsol": 1.66, "rev-vdW-DF2": 1.5}, {"member": "5 atoms", "note": "Its flat form's atoms differ in height by 1.3 Å, so that form isn't a level layer. Its own record lists doubts.", "r²SCAN+rVV10": 1.58, "PBEsol": 1.64, "rev-vdW-DF2": 1.48}, {"member": "6 atoms", "note": "Its flat form's atoms differ in height by 1.2 Å, so that form isn't a level layer. Its own record lists doubts.", "r²SCAN+rVV10": 1.5, "PBEsol": 1.53, "rev-vdW-DF2": 1.38}], "agreement": {"margin": 0.04, "all methods": {"on_each_member's_sign": {"agree": 5, "disagree": 0}, "on_each_pair's_order": {"agree": 9, "disagree": 0, "too_close_to_tell": 1}}, "PBEsol against r²SCAN+rVV10": {"on_each_member's_sign": {"agree": 5, "disagree": 0}, "on_each_pair's_order": {"agree": 9, "disagree": 0, "too_close_to_tell": 1}, "mean_difference": 0.054, "mean_absolute_difference_as_percent_of_the_mean_size": 3.0, "mean_absolute_difference_in_changes_between_members_as_percent_of_their_mean_size": 12.0}, "rev-vdW-DF2 against r²SCAN+rVV10": {"on_each_member's_sign": {"agree": 5, "disagree": 0}, "on_each_pair's_order": {"agree": 9, "disagree": 0, "too_close_to_tell": 1}, "mean_difference": -0.13, "mean_absolute_difference_as_percent_of_the_mean_size": 7.3, "mean_absolute_difference_in_changes_between_members_as_percent_of_their_mean_size": 11.5}}}, {"quantity": "heaped less flat, for the whole cluster (positive if flat is lower), in eV", "methods_and_checks": ["Slab DFT in our DFT code, on the lowest flat and heaped clusters that a search with learned potentials and DFT found. Each semilocal method relaxed those, and any hybrid's or VASP's values are single points. A positive binding is a gain. One that breaks or much stretches a bond of the slab counts as reacted, and is used only where no other was found, or where most clusters react. A cluster is heaped if an atom sits on top of others, or stands over 1.2 Å above one and clearly further from the slab, so an upright one counts. Any other is called flat, and can be tilted, puckered or even three-dimensional. Either may be a saddle. This method missed our own marks against measurements. In r²SCAN+rVV10, dimers' binding on metals had a median error of 47% (0.09 eV; always guessing the measured median gives 34%), too strong in 6 of 14, with the right sign in 10 of 11 changes over 0.1 eV. Lone atoms' binding, nearly all on metals, had a median error of 26% (0.53 eV; always guessing the measured median gives 15%), too strong in 21 of 26, with the right sign in 48 of 62 changes over 0.1 eV. Whether the flat cluster of six is the lower gave the observed wetting in 50 of 59 pairs, and wrongly said 'wets' in 9 and 'does not wet' in 0, while guessing that metals alone are wetted gets 50. No nitride, silica or passivated face was among these. The search can miss a form's lowest cluster, and the slab, its mesh or a sheet's cell can be too small. A search of twice the effort from another seed, on 25 random pairs whose surface mostly stays intact, ended over 0.1 eV lower for 8 of 129 structures and as much higher for 1 (by at most 1.2 eV, or 11% of that one's binding against free atoms). It found 6 forms that the first hadn't, and missed 3. With a denser mesh (and a metal one layer thicker) or a wider sheet, the binding per atom of 12 clusters of four against free atoms moved by at most 0.09 eV (2%). Heaped less flat moved by at most 0.11 eV (10% of its mean size), but for one case whose new search missed the lowest heap, by 2.0 eV."], "members": [{"member": "3 atoms", "note": "Its flat form's atoms differ in height by 1.3 Å, so that form isn't a level layer. Its own record lists doubts.", "r²SCAN+rVV10": 0.57, "PBEsol": 0.33, "rev-vdW-DF2": 0.28}, {"member": "4 atoms", "note": "Its flat form's atoms differ in height by 1.4 Å, so that form isn't a level layer. Its own record lists doubts.", "r²SCAN+rVV10": 0.28, "PBEsol": 0.48, "rev-vdW-DF2": 0.44, "HSE06+D3(BJ)": 0.26}, {"member": "5 atoms", "note": "Its flat form's atoms differ in height by 1.3 Å, so that form isn't a level layer. Its own record lists doubts.", "r²SCAN+rVV10": -0.03, "PBEsol": -0.1, "rev-vdW-DF2": -0.16}, {"member": "6 atoms", "note": "Its flat form's atoms differ in height by 1.2 Å, so that form isn't a level layer. Its own record lists doubts.", "r²SCAN+rVV10": -0.05, "PBEsol": -0.09, "rev-vdW-DF2": -0.09, "HSE06+D3(BJ)": 0.04}], "agreement": {"margin": 0.05, "all methods": {"on_each_member's_sign": {"agree": 2, "disagree": 0, "too_close_to_tell": 2}, "on_each_pair's_order": {"agree": 4, "disagree": 1, "too_close_to_tell": 1}}, "PBEsol against r²SCAN+rVV10": {"on_each_member's_sign": {"agree": 2, "disagree": 0, "too_close_to_tell": 2}, "on_each_pair's_order": {"agree": 4, "disagree": 1, "too_close_to_tell": 1}, "mean_difference": -0.0375, "mean_absolute_difference_as_percent_of_the_mean_size": 59.1, "mean_absolute_difference_in_changes_between_members_as_percent_of_their_mean_size": 62.2}, "rev-vdW-DF2 against r²SCAN+rVV10": {"on_each_member's_sign": {"agree": 2, "disagree": 0, "too_close_to_tell": 2}, "on_each_pair's_order": {"agree": 4, "disagree": 1, "too_close_to_tell": 1}, "mean_difference": -0.075, "mean_absolute_difference_as_percent_of_the_mean_size": 66.7, "mean_absolute_difference_in_changes_between_members_as_percent_of_their_mean_size": 66.4}, "HSE06+D3(BJ) against r²SCAN+rVV10": {"on_each_member's_sign": {"agree": 1, "disagree": 0, "too_close_to_tell": 1}, "on_each_pair's_order": {"agree": 1, "disagree": 0}, "mean_difference": 0.035, "mean_absolute_difference_as_percent_of_the_mean_size": 33.3, "mean_absolute_difference_in_changes_between_members_as_percent_of_their_mean_size": 33.3}}}]}